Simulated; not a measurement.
{"series": "Adsorption of aniline on H-ended Si", "what_changes": "the face", "about": "These values are gathered from the members' own records, and the series may have further members that aren't given here. A pair of members is compared in the methods that have both. The methods disagree on it if two put it in opposite orders, each by more than any stated margin, and it's otherwise too close to tell if one is within that margin. Signs are counted likewise. A percentage is null where the mean size is within the margin. Agreement between methods doesn't show that they're right.", "quantities": [{"quantity": "adsorption energy, in eV", "methods_and_checks": ["Plane-wave PAW DFT, with one adsorbate in a periodic slab's cell. A learned potential proposed the poses, r²SCAN+rVV10 relaxed the best, and the other functionals took its lowest structure, which they relaxed again on metals and left as it was elsewhere, so another form may be lower in them. Each value is for the lowest structure found in which the adsorbate stays whole, counted from the clean slab and the free adsorbate, and is negative for binding. A member that reacted in every start, or in effect in its lowest structure, is missing. Reactions weren't searched for and no barrier was calculated, so a member with no remark on a lower product may be only metastable too. Members can also differ in their cell, as each one's coverage shows, and unlike surfaces in their slab's thickness and in how fully they're ended."], "members": [{"member": "Si(100)-(2×1), with one H on each dimer atom", "note": "0.8 per nm²; no bond to the surface; its class is unchecked against measurements", "r²SCAN+rVV10": -0.38, "rev-vdW-DF2": -0.37, "RPBE-D3": -0.37, "HSE06-D3": -0.45, "ωB97M-V": -0.46}, {"member": "Si(110), with one H on each top Si atom", "note": "0.8 per nm²; no bond to the surface; its class is unchecked against measurements", "r²SCAN+rVV10": -0.49, "rev-vdW-DF2": -0.47, "RPBE-D3": -0.46, "HSE06-D3": -0.57, "ωB97M-V": -0.58}, {"member": "Si(111), with one H on each top Si atom", "note": "0.9 per nm²; no bond to the surface; its class is unchecked against measurements", "r²SCAN+rVV10": -0.4, "rev-vdW-DF2": -0.41, "RPBE-D3": -0.41, "HSE06-D3": -0.52, "ωB97M-V": -0.48}], "agreement": {"margin": 0.05, "all methods": {"on_each_member's_sign": {"agree": 3, "disagree": 0}, "on_each_pair's_order": {"agree": 1, "disagree": 0, "too_close_to_tell": 2}}, "rev-vdW-DF2 against r²SCAN+rVV10": {"on_each_member's_sign": {"agree": 3, "disagree": 0}, "on_each_pair's_order": {"agree": 2, "disagree": 0, "too_close_to_tell": 1}, "mean_difference": 0.00667, "mean_absolute_difference_as_percent_of_the_mean_size": 3.1, "mean_absolute_difference_in_changes_between_members_as_percent_of_their_mean_size": 27.3}, "RPBE-D3 against r²SCAN+rVV10": {"on_each_member's_sign": {"agree": 3, "disagree": 0}, "on_each_pair's_order": {"agree": 1, "disagree": 0, "too_close_to_tell": 2}, "mean_difference": 0.01, "mean_absolute_difference_as_percent_of_the_mean_size": 3.9, "mean_absolute_difference_in_changes_between_members_as_percent_of_their_mean_size": 36.4}, "HSE06-D3 against r²SCAN+rVV10": {"on_each_member's_sign": {"agree": 3, "disagree": 0}, "on_each_pair's_order": {"agree": 1, "disagree": 0, "too_close_to_tell": 2}, "mean_difference": -0.09, "mean_absolute_difference_as_percent_of_the_mean_size": 21.3, "mean_absolute_difference_in_changes_between_members_as_percent_of_their_mean_size": 45.5}, "ωB97M-V against r²SCAN+rVV10": {"on_each_member's_sign": {"agree": 3, "disagree": 0}, "on_each_pair's_order": {"agree": 2, "disagree": 0, "too_close_to_tell": 1}, "mean_difference": -0.0833, "mean_absolute_difference_as_percent_of_the_mean_size": 19.7, "mean_absolute_difference_in_changes_between_members_as_percent_of_their_mean_size": 9.1}}}]}